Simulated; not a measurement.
{"formula": "KNdSiSe4", "space_group": "P2_1", "property": "Bader charges", "method": {"name": "r²SCAN+rVV10, with Bader's analysis of the density", "program": "our DFT code", "known_error": "In our tests on ten compounds of lanthanides with 4f in the core, our DFT code's charge on the lanthanide was 0.03 to 0.08 e higher than VASP's, and no other element's differed by more."}, "notes": ["A Bader charge is not an oxidation state: in a salt it's usually smaller, and in an alloy it also counts how the atoms share the space.", "Our own script averages the atoms' charges, and gives any maximum of the density on a bond between two like atoms of a non-metal or metalloid to those atoms.", "The remaining notes are on the crystal's structure and ground state.", "Nd is calculated as trivalent, with its 4f electrons held in the core, so their moment and levels are left out. Its PAW file is pslibrary's, regenerated with an added f projector that was set by agreement with VASP.", "The gap in r²SCAN+rVV10 is usually too narrow, but the 4f levels that are left out, above all Pr's and Tb's, can really lie inside a wide gap, and make the real one narrower still."], "values": {"mean_charges_e": {"K": 0.84, "Nd": 1.9, "Si": 2.27, "Se": -1.25}, "mean_basin_volumes_Å3": {"K": 22.0, "Nd": 20.0, "Si": 7.7, "Se": 37.0}}, "structure": {"cell": {"a": 6.747, "b": 6.956, "c": 8.858, "beta": 107.94}, "sites": [["K", "2a", 0.2357, 0, 0.4354], ["Nd", "2a", 0.2706, 0.0094, 0.948], ["Si", "2a", 0.2843, 0.4782, 0.1846], ["Se", "2a", 0.0884, 0.4768, 0.348], ["Se", "2a", 0.0888, 0.4332, 0.9276], ["Se", "2a", 0.4734, 0.7396, 0.765], ["Se", "2a", 0.4854, 0.747, 0.2202]], "relaxed_in": "r²SCAN+rVV10", "starting_structure": "a guess, made by putting other elements into another crystal's structure, and relaxing or resizing it with learned potentials"}, "ground_state": {"method": "r²SCAN+rVV10", "program": "our DFT code", "energy_above_hull_meV_per_atom": 0, "magnetic_order_without_4f_moments": "none"}, "run_times": {"this_property": ["Our DFT code, r²SCAN+rVV10 single point with Bader charges (14 atoms, 96 k-points): 37 s on 16 vCPUs (Intel Xeon)."]}}